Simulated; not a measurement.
{"formula": "Sr2PdSi2", "space_group": "C2/m", "property": "orbital make-up of the electronic states", "method": {"name": "r²SCAN, with Löwdin's projections of the states", "program": "our DFT code", "known_error": "In our tests on 61 crystals, our DFT code and VASP agreed within 0.05 eV on a centre and 1 point on a share nine times in ten, but another choice of orbitals often changes a share by 10 to 60% of itself, and typically moves a centre by 0.1 eV, or by 0.3 for an early metal's d and 0.7 for a metal's p."}, "notes": ["Our DFT code projects the states on free atoms' orbitals, made orthogonal by Löwdin's method, and our own script averages over energy, so counts and shares are approximate.", "A shell's centre is the mean energy of the middle 80% of its filled states, over all its element's atoms, and its marks are the means around their 10% and 90% points. Its count includes its share of the bonds, so a formally empty shell has one too.", "Energies are from the Fermi level, and states are counted down to −12 eV, or −17 for Si 3p. A shell may have gaps between its marks, so its centre is a mean and needn't be a level. Weight in a distant band can pull a mark far out, and the centre too.", "Densities of states are of both spins, and are converged to about 5%, except beside narrow peaks and in dips. Those at the Fermi level are averaged over about 0.1 eV, so beside a steep edge they take in its tail.", "The rest of the states lies in shells that aren't named, such as most elements' outer s, or in no orbital, as between the atoms. Most metals' empty p shells aren't projected on, so their neighbours' counts and shares take in part of that weight.", "The empty d shell of Sr is projected on for the shares, and not for the counts.", "The d shell of Sr is wide enough to take in part of the neighbours' states, so its weight at the Fermi level can be too high."], "caution": "The crystal's structure or ground state is in some doubt; see the notes after the results.", "values": {"filled_shells": {"Pd 4d": {"electrons_per_atom": 9.5, "centre_eV": -3.21, "lower_mark_eV": -4.2, "upper_mark_eV": -2.0}, "Si 3p": {"electrons_per_atom": 3.5, "centre_eV": -2.17, "lower_mark_eV": -4.9, "upper_mark_eV": -0.4}}, "states_at_the_fermi_level_per_eV_per_atom": 0.54, "mean_states_per_eV_per_atom_in_ranges_from_the_fermi_level": {"−1.5 to 0 eV": 0.58, "−0.3 to 0 eV": 0.48, "0 to 0.3 eV": 0.53, "0 to 1.5 eV": 0.44}, "shares_at_the_fermi_level_percent": {"Si 3p": 50, "Sr 4d": 30, "Pd 4d": 10, "the rest": 10}, "states_at_the_fermi_level_per_eV_per_atom_of_its_element": {"Sr 4d": 0.4, "Pd 4d": 0.26, "Si 3p": 0.68}}, "structure": {"cell": {"a": 11.496, "b": 4.389, "c": 12.032, "beta": 124.31}, "sites": [["Sr", "4i", 0.064, 0, 0.3484], ["Sr", "4i", 0.2075, 0, 0.1019], ["Pd", "4i", 0.2388, 0, 0.6816], ["Si", "4i", 0.3801, 0, 0.4177], ["Si", "4i", 0.5131, 0, 0.1073]], "relaxed_in": "r²SCAN", "starting_structure": "a guess, made by putting other elements into a known structure and scaling its cell"}, "ground_state": {"method": "r²SCAN", "program": "our DFT code", "energy_above_hull_meV_per_atom": 66, "magnetic_order": "none"}, "notes_on_the_results": {"notes": ["Within 1.5 eV of the Fermi level the density of states, per eV and atom and averaged over about 0.1 eV, is highest (0.79) at −1.15 eV. It stays above half of that from −1.93 to +0.47 eV, which reaches beyond those 1.5 eV. Within 1.5 eV of the Fermi level it is lowest (0.19) at +0.80 eV.", "The remaining notes are on the crystal's structure and ground state.", "The crystal's relaxation moved far from the starting structure."]}, "run_times": {"this_property": ["Our DFT code, r²SCAN single point with density of states, 2 runs (10 atoms, 9×9×9 k-mesh, 16×16×16 k-mesh for the density of states): 84 to 86 s each on 16 vCPUs (AMD EPYC).", "Of these, the runs added for the analysis of the shells (methods run: r²SCAN) used 22 vCPU-minutes.", "Of these, the runs added for the analysis of the Fermi level (methods run: r²SCAN) used 23 vCPU-minutes.", "A calculation may also rest on runs that weren't added for it."]}}